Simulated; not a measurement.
{"series": "Local modes of B_i(+3) across hosts", "what_changes": "the host", "about": "These values are gathered from the members' own records, and the series may have further members that aren't given here. A pair of members is compared in the methods that have both. The methods disagree on it if two put it in opposite orders, each by more than any stated margin, and it's otherwise too close to tell if one is within that margin. Signs are counted likewise. A percentage is null where the mean size is within the margin. Agreement between methods doesn't show that they're right.", "quantities": [{"quantity": "the harmonic wavenumber of the highest local vibrational mode of the defect's light atoms and their neighbours, in cm⁻¹", "methods_and_checks": ["Plane-wave PAW DFT in VASP, by finite displacements, in cells of 64 to 224 sites. Each method relaxes the defect itself, on one fixed lattice. A mode counts as local only outside the host's phonon bands, so a defect with none may still vibrate faster than one whose mode lies in a gap between them. Another method's value is for the mode that is highest in r²SCAN, though it may not be that method's own highest. It's r²SCAN's value times their ratio, which may be from a smaller cell or fewer k-points. A small v is a vacancy. For modes of heavier atoms, r²SCAN passed a check against 45 measured lines in semiconductors, with none in an oxide. It found no mode for one. Its harmonic values of the rest were 2.0% off on average and 9% at worst, and its changes between defects in one host were 8% off, with the right sign in 269 of the 270 that were over 3%. HSE06 was about 2% off, and PBEsol and RPBE 3 to 4% too low."], "members": [{"member": "4H-SiC", "note": "In r²SCAN it lies in the gap between the host's phonon bands, from 627 to 740 cm⁻¹. The light atom with the largest share is B (19%), which is nearest to C at 1.74 Å and C at 1.74 Å.", "r²SCAN": 658.0, "HSE06": 666.0, "PBEsol": 652.0, "RPBE": 655.0}, {"member": "cubic BN", "note": "In r²SCAN no such mode was found."}, {"member": "monoclinic HfO₂", "note": "In r²SCAN it lies 34% above the host's phonon bands. The light atom with the largest share is B (78%), which is nearest to O at 1.43 Å and O at 1.46 Å. Its form may be metastable in r²SCAN.", "r²SCAN": 1103.0, "HSE06": 1128.0, "PBEsol": 1083.0, "RPBE": 1083.0}, {"member": "α-quartz SiO₂", "note": "In r²SCAN it lies in the gap between the host's phonon bands, from 861 to 1062 cm⁻¹. The light atom with the largest share is B (17%), which is nearest to O at 1.51 Å and O at 1.51 Å.", "r²SCAN": 988.0, "HSE06": 1003.0, "PBEsol": 965.0, "RPBE": 947.0}], "agreement": {"margin": 10.0, "all methods": {"on_each_member's_sign": {"agree": 3, "disagree": 0}, "on_each_pair's_order": {"agree": 3, "disagree": 0}}, "HSE06 against r²SCAN": {"on_each_member's_sign": {"agree": 3, "disagree": 0}, "on_each_pair's_order": {"agree": 3, "disagree": 0}, "mean_difference": 16.0, "mean_absolute_difference_as_percent_of_the_mean_size": 1.7, "mean_absolute_difference_in_changes_between_members_as_percent_of_their_mean_size": 3.8}, "PBEsol against r²SCAN": {"on_each_member's_sign": {"agree": 3, "disagree": 0}, "on_each_pair's_order": {"agree": 3, "disagree": 0}, "mean_difference": -16.3, "mean_absolute_difference_as_percent_of_the_mean_size": 1.8, "mean_absolute_difference_in_changes_between_members_as_percent_of_their_mean_size": 3.8}, "RPBE against r²SCAN": {"on_each_member's_sign": {"agree": 3, "disagree": 0}, "on_each_pair's_order": {"agree": 3, "disagree": 0}, "mean_difference": -21.3, "mean_absolute_difference_as_percent_of_the_mean_size": 2.3, "mean_absolute_difference_in_changes_between_members_as_percent_of_their_mean_size": 8.5}}}]}